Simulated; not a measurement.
{"property": "local vibrational modes of a defect", "host": "bixbyite Y₂O₃", "formula": "Y2O3", "defect": "Zr on a site of Y paired with an interstitial O", "symbol": "Zr_Y–O_i", "charge": "-1", "space_group_of_the_host": "Ia-3", "series": ["Local modes of an interstitial O paired with another defect, in bixbyite Y₂O₃", "Local modes of Zr_Y–O_i in bixbyite Y₂O₃, by charge", "Local modes of Zr_Y–O_i(-1) across hosts"], "method": "Every value is calculated by DFT, and not measured, in the plane-wave PAW program VASP 6.6.1, and is in the meta-GGA r²SCAN unless it's under another method's name. The cell has 80 sites, on the lattice of r²SCAN in our DFT code, with one mean-value k-point, a cutoff of 500 eV and the PAW files O_GW_new, Y_sv and Zr_sv_GW. Its charge has a uniform background, and its forces no correction for that. Each run began with a rough one in PBEsol, from neutral atoms, whose mismatch in charge can set off a BRMIX warning there. The form and spin that it starts from were the lowest at this charge in HSE06, in a search of many sites, shapes and spins in our DFT code, on an earlier build, in which this charge is stable for some Fermi levels. That leaves out states whose carrier spreads into the host's bands. Such a search misses a lower form in about 4% of cases. r²SCAN relaxed that start, and moved the light atom (O#1) by ±0.02 Å along three axes. The other force constants began as the perfect supercell's in r²SCAN, with guessed springs for new bonds. Those that a local mode needs were then calculated, by further moves along it, until at least 95% of it lay along calculated moves. That analysis is by our own code. To compare methods, the screened hybrid HSE06 and the GGAs PBEsol and RPBE were each set to relax the defect in that cell, and to move it there along the highest of those modes, up to three (only the highest of a degenerate set), allowing for a small change in their shape. All keep that one lattice. Each method's own would change its values. There is no dispersion term, spin–orbit coupling, temperature or zero-point expansion of the lattice.", "lab_check": "For modes of heavier atoms, r²SCAN passed a check against 45 measured lines in semiconductors, with none in an oxide. It found no mode for one. Its harmonic values of the rest were 2.0% off on average and 9% at worst, and its changes between defects in one host were 8% off, with the right sign in 269 of the 270 that were over 3%. HSE06 was about 2% off, and PBEsol and RPBE 3 to 4% too low. Over both H and heavier atoms, 45 isotope shifts were 4.6% off. Most of the measured lines were read in abstracts, reviews and tables, and no mode in a gap of the host's bands was among them.", "known_error": "In 95 defects in oxides, nitrides and other crystals with wide gaps, a cell of about twice this size changed local modes by 0.5% on average and 2.6% at most, but for one that relaxed otherwise. A 2×2×2 k-mesh changed those of about 120 defects by 0.2% on average and 3% at most. Harder PAW files at 950 eV changed 115 defects' modes by 0.5% on average and 7% at most. Moving every atom changed three defects' by at most 0.2%. A mode near a band's edge can count as local in one cell and not in another, and one can be missed if it's weakly localised, above all in a gap, or if it lies mostly on a displaced neighbour. Under 1,000 cm⁻¹ HSE06's values, which come from its forces, are now and then rough. ", "definitions": "A local mode here lies outside the perfect crystal's phonon bands (over 1% above their top, or in a gap and 2.5% clear of them), and has at least 30% of its kinetic energy on the light atoms and their neighbours. The defect's other atoms may have modes of their own, which are given apart, and only where they were calculated and lie over 2% above the bands. The point group is that of the atoms within about 3 Å of the defect, to 0.05 Å. Modes that it makes degenerate are given as one, at their mean, since the cell's shape and its k-points can split them, and can lower the point group too. Wavenumbers are harmonic unless they're called anharmonic, and are for each element's commonest isotope. Whether a mode shows in infrared absorption or Raman scattering isn't calculated. A light atom's force constants and own wavenumbers are with every other atom held, along its three principal axes, and aren't lines of a spectrum. Its quartiles are those of the wavenumbers among which its kinetic energy along that axis is shared once all atoms move. Inside the host's bands these are rough, since they rest mostly on the perfect crystal's force constants, and are no sharp lines. A small v is a vacancy.", "structure_in_r²SCAN": {"shape": "One O lies between the sites, with 1 Zr at 2.06 Å, 3 Y at 2.26 to 2.29 Å and 6 O at 2.50 to 2.71 Å. One Zr lies on a 6-fold site of Y, with 7 O at 2.06 to 2.48 Å. Those two atoms are 2.06 Å apart.", "point_group": "C1", "atoms_Å": {"O#1": "0.000 0.000 0.000", "Zr#2": "-1.346 1.220 -0.969", "Y#3": "1.386 -1.112 -1.391", "Y#4": "-1.013 -1.490 1.379", "Y#5": "1.359 1.257 1.348", "O#6": "-2.454 0.060 0.487", "O#7": "0.023 0.585 -2.465", "O#8": "0.043 2.582 -0.118", "O#9": "0.576 -2.577 0.100", "O#10": "-0.015 0.016 2.704", "O#11": "2.704 -0.116 0.111", "O#12": "0.497 -0.071 5.453"}, "largest_force_left_eV/Å": 0.009}, "electrons_in_r²SCAN": {"net_spin_μB": 0, "least_gap_within_one_spin_at_the_k_point_eV": 4.7, "energies_of_other_net_spins_above_it_unrelaxed_eV": {"2 μB": 4.87}}, "top_of_the_host's_phonon_bands_in_r²SCAN": "619 cm⁻¹, from the force constants of a perfect cell of 160 sites. Those lack the long-range field of the longest longitudinal optical waves, which may lie higher, or in a gap. Without that field a gap among the optical bands can also close, and a mode in it then isn't listed.", "local_modes": [{"r²SCAN_wavenumber_cm⁻¹": 677, "degeneracy": 1, "lies": "9% above the host's phonon bands", "motion": "It mainly stretches Zr#2–O#1.", "shares_of_its_kinetic_energy": {"O#1": 0.36, "O#7": 0.24, "O#8": 0.16, "O#6": 0.05, "O#9": 0.02}, "moves_for_a_longest_of_1": {"O#1": "0.62 -0.65 0.44", "Zr#2": "-0.08 0.03 -0.02", "O#6": "-0.29 -0.14 0.21", "O#7": "0.50 -0.05 -0.65", "O#8": "0.40 0.52 0.13", "O#9": "0.01 0.24 -0.07", "O#10": "0.05 -0.06 -0.10", "O#11": "-0.18 -0.02 -0.06", "O#12": "0.04 0.06 0.13"}, "changes_of_bonds_with_those_moves": {"O#1–Zr#2": 1.08, "O#1–Y#3": -0.46, "O#1–Y#4": -0.43, "O#1–Y#5": -0.28, "O#1–O#6": 0.86, "O#1–O#7": 1.2, "O#1–O#8": 1.17, "O#1–O#9": -1.02, "O#1–O#10": -0.53, "O#1–O#11": -0.85}, "direction_of_O#1's_move": "10° from a ⟨111⟩ direction", "isotopes_in_r²SCAN": [{"change": "¹⁸O in place of ¹⁶O at O#1", "wavenumber_cm⁻¹": 665, "shift_cm⁻¹": -12.2}], "by_method_cm⁻¹": {"r²SCAN": 677, "HSE06": 682, "PBEsol": 654, "RPBE": 665}, "methods'_range_as_%_of_their_mean": 4.2}, {"r²SCAN_wavenumber_cm⁻¹": 635, "degeneracy": 1, "lies": "3% above the host's phonon bands, but so near them that the longest longitudinal optical waves, which the cell lacks, may reach it", "shares_of_its_kinetic_energy": {"O#6": 0.28, "O#1": 0.16, "O#9": 0.11, "O#7": 0.04, "O#10": 0.04, "O#11": 0.04}, "moves_for_a_longest_of_1": {"O#1": "0.60 0.03 -0.46", "Y#4": "0.01 -0.06 0.02", "O#6": "-0.88 0.46 0.09", "O#7": "-0.09 -0.07 0.34", "O#8": "-0.11 -0.14 0.00", "O#9": "0.02 0.48 -0.42", "O#10": "0.02 0.24 0.26", "O#11": "-0.31 -0.03 -0.18", "O#12": "-0.04 0.02 -0.05"}, "changes_of_bonds_with_those_moves": {"O#1–Zr#2": 0.15, "O#1–Y#3": -0.67, "O#1–Y#4": 0.61, "O#1–O#6": 1.58, "O#1–O#7": -0.82, "O#1–O#8": -0.2, "O#1–O#9": -0.56, "O#1–O#10": 0.73, "O#1–O#11": -0.89}, "isotopes_in_r²SCAN": [{"change": "¹⁸O in place of ¹⁶O at O#1", "wavenumber_cm⁻¹": 631, "shift_cm⁻¹": -4.2}, {"change": "¹⁸O in place of ¹⁶O at O#6", "wavenumber_cm⁻¹": 631, "shift_cm⁻¹": -4.3}], "by_method_cm⁻¹": {"r²SCAN": 635, "HSE06": 635, "PBEsol": 611, "RPBE": 625}, "methods'_range_as_%_of_their_mean": 4.0}, {"r²SCAN_wavenumber_cm⁻¹": 628, "degeneracy": 1, "lies": "1% above the host's phonon bands, but so near them that the longest longitudinal optical waves, which the cell lacks, may reach it", "motion": "It's mostly a motion of other atoms, with under a tenth of its kinetic energy on O#1.", "shares_of_its_kinetic_energy": {"O#9": 0.14, "O#6": 0.1, "O#12": 0.07, "O#7": 0.04, "O#8": 0.04, "O#11": 0.04}, "moves_for_a_longest_of_1": {"O#1": "0.30 -0.01 0.13", "Zr#2": "0.03 -0.03 -0.09", "Y#3": "-0.02 0.05 -0.08", "O#6": "-0.77 0.21 0.25", "O#7": "-0.26 0.03 0.48", "O#8": "0.33 0.41 0.14", "O#9": "0.18 -0.72 0.67", "O#10": "0.15 -0.21 -0.11", "O#11": "0.26 -0.06 0.47", "O#12": "0.19 -0.32 -0.59"}, "changes_of_bonds_with_those_moves": {"O#1–Zr#2": 0.27, "O#1–Y#5": -0.28, "O#1–O#6": 1.07, "O#1–O#7": -0.34, "O#1–O#8": 0.42, "O#1–O#9": 0.68, "O#1–O#10": -0.24}, "by_method_cm⁻¹": {"r²SCAN": 628, "HSE06": 628, "PBEsol": 604, "RPBE": 619}, "methods'_range_as_%_of_their_mean": 3.9}], "light_atoms_in_r²SCAN": [{"atom": "O#1", "neighbours_Å": {"Zr#2": 2.058, "Y#3": 2.257, "Y#4": 2.268, "Y#5": 2.29, "O#6": 2.503, "O#7": 2.534, "O#8": 2.585, "O#9": 2.642, "O#10": 2.704, "O#11": 2.709}, "principal_axes": [{"axis": "0.63 -0.68 0.38", "force_constant_eV/Å²": 17.9, "own_wavenumber_cm⁻¹": 552, "quartiles_cm⁻¹": [390, 560, 680]}, {"axis": "-0.64 -0.17 0.75", "force_constant_eV/Å²": 14.6, "own_wavenumber_cm⁻¹": 498, "quartiles_cm⁻¹": [370, 500, 620]}, {"axis": "-0.44 -0.72 -0.54", "force_constant_eV/Å²": 10.3, "own_wavenumber_cm⁻¹": 419, "quartiles_cm⁻¹": [290, 370, 540]}]}], "bonds_by_method_Å": {"O#1–Zr#2": {"r²SCAN": 2.058, "HSE06": 2.049, "PBEsol": 2.06, "RPBE": 2.066}}, "host_crystal": {"primitive_cell_Å": ["5.3045 5.3045 5.3045", "5.3045 -5.3045 -5.3045", "-5.3045 5.3045 -5.3045"], "supercell_matrices": {"80 sites": [[1, 0, 1], [0, 1, 1], [-1, -1, 0]]}}, "run_times": ["r²SCAN relaxation, force constants and local modes, in VASP, in the small cell (81 atoms): 7,974 s on 16 vCPUs (AMD EPYC).", "HSE06 relaxation and displacements, in VASP, in the small cell (81 atoms): 8,108 s on 32 vCPUs (AMD EPYC).", "PBEsol relaxation and displacements, in VASP, in the small cell (81 atoms): 643 s on 16 vCPUs (Intel Xeon).", "RPBE relaxation and displacements, in VASP, in the small cell (81 atoms): 573 s on 16 vCPUs (Intel Xeon).", "r²SCAN single point at another spin, in VASP, in the small cell (81 atoms): 279 s on 16 vCPUs (Intel Xeon)."]}